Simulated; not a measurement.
{"material": "amorphous Si₈₅Ta₁₅ oxynitride with 26% N", "family": "silicate, aluminate and oxynitride glasses", "design": {"Al": 0, "Mg": 0, "Sr": 0, "La": 0, "Y": 0, "Sc": 0, "Ta": 15, "Ti": 0, "nitrogen": 26}, "nominal_atomic_percent": {"Si": 29.97, "Ta": 5.29, "O": 47.91, "N": 16.83}, "method": "One small cell of this glass, which a learned potential quenched from the melt. r²SCAN in the DFT code relaxed the atoms without spin, in a cell whose volume the potential had set, and HSE06 was run on the result. A gap lies between a cell's highest filled and lowest empty levels at Γ, so tail and defect states count. The formation energy is from the elements' crystals and O₂ and N₂ molecules, with no correction. The quench is many orders of magnitude faster than any real melt's, and the glass has no hydrogen or pores, so a deposited film may be denser or lighter. This composition may crystallise, unmix or lose nitrogen when it is really melted.", "check_against_measurements": "None of these values has been checked against measurements.", "atoms_in_the_cell": {"N": 14, "O": 39, "Si": 25, "Ta": 4}, "shows_crystalline_order": false, "formation_energy_ev_per_atom": -2.308, "r2scan_gap_ev": 1.118, "hse06_gap_ev": 2.069, "relaxation": {"converged": true, "steps": 8, "energy_change_ev": -0.252, "largest_force_left_ev_per_angstrom": 0.037}, "structure_from_the_learned_potential": {"cubic_cell_side_angstrom": 10.474, "positions_angstrom": {"N": [[9.598, 8.953, 6.124], [7.364, 1.36, 0.167], [2.578, 2.645, 0.388], [6.016, 5.186, 7.488], [1.507, 8.18, 9.589], [3.07, 5.466, 10.098], [0.588, 4.89, 9.907], [8.684, 8.574, 3.536], [8.821, 3.65, 1.224], [7.292, 9.302, 1.175], [8.867, 3.061, 3.869], [0.22, 0.971, 4.68], [9.827, 2.391, 9.839], [9.247, 0.767, 2.126]], "O": [[10.023, 8.736, 1.14], [4.298, 1.743, 7.62], [1.584, 8.512, 4.348], [2.896, 6.035, 7.299], [6.802, 2.669, 8.29], [8.201, 5.73, 3.024], [4.475, 9.757, 6.859], [8.78, 6.602, 5.447], [4.902, 0.386, 0.506], [3.894, 3.688, 6.033], [3.252, 10.319, 9.088], [5.706, 4.396, 10.016], [5.475, 6.893, 9.433], [4.791, 9.386, 4.351], [8.62, 0.842, 8.118], [6.075, 0.727, 2.724], [4.935, 5.802, 1.614], [6.45, 3.976, 2.814], [5.098, 5.679, 4.457], [1.442, 3.532, 4.602], [0.215, 2.356, 7.052], [6.951, 9.086, 5.778], [3.794, 3.911, 3.17], [0.64, 0.296, 8.765], [2.383, 1.472, 5.897], [0.044, 6.6, 3.448], [2.416, 5.967, 3.973], [8.185, 0.507, 4.65], [1.861, 7.673, 1.857], [1.774, 10.137, 0.857], [8.278, 4.675, 9.167], [1.832, 9.335, 7.061], [3.458, 0.762, 2.824], [7.801, 7.356, 7.791], [4.863, 1.462, 4.974], [0.006, 6.738, 7.634], [1.569, 4.5, 1.976], [6.091, 0.134, 8.632], [5.308, 7.445, 6.638]], "Si": [[7.251, 1.241, 8.937], [6.265, 6.834, 7.964], [4.763, 5.677, 10.434], [5.124, 4.872, 2.98], [4.813, 0.457, 3.689], [2.256, 4.396, 3.441], [6.432, 0.234, 1.157], [3.889, 2.076, 6.1], [2.013, 4.266, 0.381], [5.371, 8.948, 5.821], [9.197, 1.464, 3.761], [9.506, 4.08, 10.142], [10.098, 1.518, 8.395], [6.738, 4.196, 8.763], [8.855, 1.925, 0.829], [4.562, 0.242, 8.144], [8.122, 4.079, 2.784], [0.967, 2.254, 5.539], [9.182, 7.362, 6.845], [8.983, 6.868, 3.83], [8.744, 9.45, 1.945], [1.119, 8.642, 0.764], [1.786, 9.632, 8.671], [8.314, 9.429, 4.991], [1.519, 7.188, 3.367]], "Ta": [[4.456, 5.445, 6.26], [0.812, 9.723, 5.536], [3.139, 0.967, 0.927], [1.597, 6.297, 8.801]]}}, "structure_relaxed_by_dft": {"cubic_cell_side_angstrom": 10.474, "positions_angstrom": {"N": [[9.584, 8.951, 6.125], [7.38, 1.367, 0.18], [2.608, 2.646, 0.404], [6.058, 5.206, 7.493], [1.496, 8.175, 9.58], [3.072, 5.49, 10.102], [0.607, 4.885, 9.902], [8.68, 8.558, 3.53], [8.827, 3.649, 1.221], [7.25, 9.282, 1.182], [8.896, 3.058, 3.874], [0.232, 0.94, 4.716], [9.831, 2.388, 9.833], [9.218, 0.749, 2.126]], "O": [[9.997, 8.699, 1.136], [4.313, 1.749, 7.642], [1.55, 8.527, 4.292], [2.92, 6.03, 7.319], [6.802, 2.663, 8.289], [8.18, 5.72, 3.032], [4.497, 9.777, 6.874], [8.772, 6.593, 5.457], [4.897, 0.432, 0.516], [3.994, 3.708, 6.083], [3.248, 10.307, 9.075], [5.715, 4.41, 10.006], [5.482, 6.918, 9.434], [4.776, 9.388, 4.368], [8.619, 0.834, 8.121], [6.056, 0.719, 2.725], [4.93, 5.79, 1.611], [6.454, 3.952, 2.806], [5.132, 5.679, 4.466], [1.436, 3.546, 4.596], [0.18, 2.394, 7.04], [6.951, 9.08, 5.778], [3.794, 3.923, 3.2], [0.651, 0.306, 8.669], [2.383, 1.566, 5.949], [0.031, 6.57, 3.433], [2.415, 5.986, 3.949], [8.174, 0.507, 4.632], [1.851, 7.66, 1.832], [1.699, 10.148, 0.825], [8.286, 4.673, 9.161], [1.842, 9.261, 7.047], [3.442, 0.761, 2.817], [7.811, 7.376, 7.81], [4.843, 1.454, 4.979], [0.001, 6.724, 7.636], [1.572, 4.509, 1.971], [6.099, 0.135, 8.655], [5.308, 7.452, 6.659]], "Si": [[7.267, 1.246, 8.961], [6.279, 6.855, 7.985], [4.778, 5.687, 10.433], [5.142, 4.86, 2.974], [4.801, 0.458, 3.683], [2.25, 4.408, 3.437], [6.435, 0.231, 1.156], [3.909, 2.08, 6.122], [2.028, 4.264, 0.387], [5.371, 8.953, 5.823], [9.202, 1.457, 3.748], [9.507, 4.066, 10.142], [10.084, 1.538, 8.377], [6.754, 4.185, 8.771], [8.876, 1.92, 0.835], [4.575, 0.25, 8.171], [8.143, 4.069, 2.794], [0.943, 2.271, 5.544], [9.182, 7.35, 6.845], [8.973, 6.858, 3.83], [8.707, 9.436, 1.916], [1.087, 8.641, 0.765], [1.778, 9.629, 8.646], [8.295, 9.43, 4.953], [1.489, 7.184, 3.34]], "Ta": [[4.51, 5.461, 6.275], [0.788, 9.692, 5.539], [3.124, 0.944, 0.921], [1.603, 6.281, 8.801]]}}, "run_times": ["a learned potential's quench at 7 K/ps in LAMMPS, 4 melts to a run, 4 runs (397 to 400 atoms): 4,427 to 5,176 s each on 4 vCPUs (AMD EPYC).", "a learned potential's quench of 6 small cells in LAMMPS (82 atoms): 240 s on 4 vCPUs (AMD EPYC).", "r²SCAN relaxation, 6 runs (80 to 82 atoms): 19 to 70 s each on 16 vCPUs (AMD EPYC, Intel Xeon).", "r²SCAN single point, 6 runs (80 to 82 atoms): 9 to 12 s each on 16 vCPUs (AMD EPYC, Intel Xeon).", "HSE06 single point, 6 runs (80 to 82 atoms): 15 to 37 s each on 16 vCPUs (AMD EPYC, Intel Xeon)."]}